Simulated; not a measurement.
{"material": "Im-3m Nb(110) on R3c LiTaO₃(11-20)", "family": "metals on semiconductors and insulators", "design": {"substrate": "LiTaO3", "film": "Nb", "fit": 1}, "method": "One abrupt interface between two stoichiometric slabs in vacuum, at 0 K, with the film strained to the substrate. Indices are on the axes of each space group's standard setting. Each crystal was relaxed beforehand in r²SCAN+rVV10 in VASP. The learned potential PET-MAD ranked its faces and endings, and with D3 chose the arrangement, and but for magnetic metals and some other magnets set the film's thinning and inner displacements and each slab's far face, which DFT holds as they are. r²SCAN+rVV10 in our DFT code (PAW, 480 eV, dipole correction) relaxed up to 6 Å on each side of the interface, and the same atoms of each slab alone, for up to three pairs of endings. The values are those of the pair with the highest work of separation less the cost of its two cuts, which is the potential's less what the bare slabs gain in DFT. Band edges are those of the unstrained bulk crystals in HSE06, plus any spin–orbit shift from r²SCAN in VASP, lined up by the atoms' potentials in each slab's middle, and followed to the interface along any field there.", "check_against_measurements": {"summary": "The barriers were compared with published measurements on 249 pairs, whatever face was measured and with a pair's two barriers related by its measured gap, and were 0.45 eV off for electrons and 0.53 for holes (root mean square), with the largest misses on wide gaps. Their differences between two substrates under one metal beat predicting none, though for electrons only narrowly without the gaps of over 5 eV, but those between two metals on one substrate didn't: they were 0.44 eV off against 0.38, though 70% of those measured at 0.2 eV or more had the right sign. The works were compared with those of 62 pairs, mostly from liquid drops on ceramics or glass and then raised by 28% (the median by which the solid metals' calculated surface energies exceed their liquids' measured surface tensions), and were 0.76 J/m² too high on average, most of all on nitrides, SiC and diamond, and their differences were worse than predicting none (1.04 against 0.54 J/m²). The dipole is unchecked. Where two metals' barriers were calculated to differ by 0.65 eV or more, the measured difference was typically a third of that, so a ranking of metals is the calculation's, and may not hold in real contacts. The 25 electron barriers that were calculated at 0.6 eV or less, with 1.5 eV or more for holes, were 0.5 eV too low on average. About a fifth of the library was added after this comparison: most of its magnets, ordered alloys and semimetals, every crystal of over 24 atoms, and those with Pr, Nd or a noble gas. Eleven electron barriers with those metals, seven of them Cr's, were then 0.77 eV off, or 0.43 without Cr on BN, which was 2.2 eV too low. Three more were stopped unfinished.", "properties": {"electron barrier": {"bar": "missed, with an error in a change of substrate of 0.63 eV, against a bar of 0.40 and 1.31 for predicting no change", "least_change_taken_as_resolved": "0.65 eV"}, "hole barrier": {"bar": "missed, with an error in a change of substrate of 0.80 eV, against a bar of 0.40 and 1.71 for predicting no change", "least_change_taken_as_resolved": "0.8 eV"}}, "failed": {"a barrier's change between two metals on one substrate": "an error of 0.44 eV, against a bar of 0.40 and 0.38 for predicting no change", "work of separation": "an error in a change of 1.04 J/m², against a bar of 0.45 and 0.54 for predicting no change"}}, "known_limit": "Against measurements of liquid metals on crystals with a gap, this method's works of separation did worse than predicting no change. They are those of ideal, clean faces, and can be many times the measured ones, above all on diamond, SiC and nitrides. Our DFT code often warns that a k-mesh, which is shifted off Γ, lacks the crystal's symmetry. For 107 bulk crystals with that warning, the HSE06 gaps were within 0.1 eV of VASP's. Its effect on the slabs is untested.", "warnings": ["Nothing tests how far the two crystals would react in time, or whether this interface could be grown. Other faces, endings or oxygen contents can give very different values."], "caution": "Some of these results are doubtful; see the notes after them.", "substrate": {"formula": "LiTaO3", "space_group": "R3c", "lattice_lengths_A": [5.113, 5.113, 13.757], "face": "(11-20)", "cells_in_the_ending": 1, "outer_planes_before_relaxing": "O₂, O at 0.3 Å, Li₂Ta₂ at 1.0 Å, O₂ at 1.8 Å", "on_the_relaxed_bare_face": "each element's outermost atom lies at a depth of 0.0 Å for O, 0.7 Å for Li and 0.9 Å for Ta", "hse06_gap_eV": 5.24, "r2scan_rvv10_gap_without_spin_orbit_coupling_eV": 4.32, "spin_orbit_coupling_included": true, "bare_ionisation_energy_eV": 8.36, "bare_electron_affinity_eV": 3.11}, "film": {"formula": "Nb", "space_group": "Im-3m", "lattice_lengths_A": [3.294, 3.294, 3.294], "face": "(110)", "cells_in_the_ending": 1, "outer_planes_before_relaxing": "Nb, Nb at 2.3 Å", "note": "The lattice lengths are the unstrained crystal's, and the bare levels the strained film's.", "bare_work_function_eV": 4.58}, "fit": "10 cells of Nb(110) on 2 of LiTaO₃(11-20), with [1-15] along [1-100], in 81.2 Å² and 210 atoms; the film is strained by +4.8% and +1.0% in the plane and −4.1% along its normal", "values": {"electron_barrier_eV": 0.9, "hole_barrier_eV": 4.35, "work_of_separation_J_per_m2": 2.43, "shortest_distance_across_A": 2.08, "interface_dipole_eV": 0.57}, "standard_errors": {}, "definitions": {"electron_barrier_eV": "The substrate's conduction edge less the Fermi level.", "hole_barrier_eV": "The Fermi level less the substrate's valence edge.", "work_of_separation_J_per_m2": "The energy to part the interface into two relaxed slabs, with the film still strained.", "shortest_distance_across_A": "The shortest distance between an atom of the substrate and one of the film.", "interface_dipole_eV": "How far joining raises the film's levels against the substrate's, from where a common vacuum level puts them."}, "search": ["the learned potential PET-MAD, with D3's dispersion, relaxed 32 placings of 2 pairs of endings, and has a work of separation of 2.55 J/m² for this one", "LiTaO₃ ends, before relaxing and in one cell of its face, in O₂, O at 0.3 Å, Li₂Ta₂ at 1.0 Å, O₂ at 1.8 Å"], "other_endings": ["in the same DFT with LiTaO₃ ending in O, O at 0.7 Å, O at 1.0 Å, Li₂Ta₂ at 1.6 Å (the cut goes through a plane of O₃, and leaves it partly filled, with O), which ranks 0.11 J/m² behind: electron barrier 0.54 eV, hole barrier 4.70 eV, dipole +0.23 eV and work of separation 2.30 J/m², with a bare ionisation energy of 9.06 eV for LiTaO₃ and Nb–O nearest across (its joined cell's furthest atom, of O, moved 0.80 Å)"], "bonding": "shortest distance across 2.08 Å (Nb–O, the film's atom first); contacts within 1.17 times their covalent radii and 0.7 Å of both atoms' shortest: Nb–O 19.7 per nm² at 2.08–2.43 Å", "structure": {"cell_A": [[-4.793, 7.446, 0.0], [-6.114, -7.446, 0.0], [0.0, 0.0, 43.2]], "symbols": "O O O Li Li Ta Ta O O O O O O Li Li Ta Ta O O O O O O Li Li Ta Ta O O O O O O Li Li Ta Ta O O O O O O Li Li Ta Ta O O O O O O Li Li Ta Ta O O O O O O Li Li Ta Ta O O O O O O Li Li Ta Ta O O O O O O Li Li Ta Ta O O O O O O Li Li Ta Ta O O O O O O Li Li Ta Ta O O O O O O Li Li Ta Ta O O O O O O Li Li Ta Ta O O O O O O Li Li Ta Ta O O O O O O Li Li Ta Ta O O O O O O Li Li Ta Ta O O O Nb Nb Nb Nb Nb Nb Nb Nb Nb Nb Nb Nb Nb Nb Nb Nb Nb Nb Nb Nb Nb Nb Nb Nb Nb Nb Nb Nb Nb Nb Nb Nb Nb Nb Nb Nb Nb Nb Nb Nb Nb Nb Nb Nb Nb Nb Nb Nb Nb Nb", "substrate_atoms": 160, "positions_from_the_learned_potential_A": [[-3.99, 1.0, 6.52], [-7.88, -2.13, 6.63], [-5.99, -4.05, 6.75], [-2.83, 3.69, 7.23], [-2.82, -0.28, 7.21], [-6.32, -2.28, 7.54], [-6.07, -5.87, 7.43], [-6.13, -0.31, 7.58], [-1.95, 2.04, 8.29], [-3.79, 4.83, 8.46], [-7.1, -2.74, 9.17], [-4.7, 1.89, 9.12], [-8.66, -0.3, 9.33], [-5.28, 0.11, 10.15], [-5.02, 3.65, 10.08], [-2.8, 1.63, 9.91], [-8.8, -2.09, 9.99], [-2.95, 3.41, 10.63], [-4.39, 5.75, 10.93], [-1.36, 1.02, 10.97], [-4.13, 1.06, 11.55], [-7.79, -1.76, 11.65], [-6.33, -4.02, 11.91], [-8.48, -3.7, 12.57], [-2.69, 0.02, 12.57], [-5.98, -2.09, 12.57], [-6.31, -5.82, 12.57], [-6.0, -0.29, 13.22], [-2.01, 1.98, 13.47], [-3.79, 4.75, 13.56], [-7.18, -2.69, 14.13], [-4.74, 1.98, 14.21], [-8.73, -0.29, 14.47], [-5.42, 0.02, 15.12], [-5.09, 3.74, 15.12], [-2.92, 1.63, 15.12], [-8.71, -2.09, 15.12], [-2.94, 3.43, 15.78], [-4.41, 5.71, 16.03], [-1.4, 1.03, 16.12], [-4.12, 1.03, 16.68], [-7.79, -1.74, 16.77], [-6.33, -4.02, 17.03], [-8.48, -3.7, 17.68], [-2.69, 0.02, 17.68], [-5.98, -2.09, 17.68], [-6.31, -5.82, 17.68], [-6.0, -0.29, 18.33], [-2.01, 1.98, 18.59], [-3.79, 4.75, 18.67], [-7.18, -2.69, 19.24], [-4.74, 1.98, 19.33], [-8.73, -0.29, 19.58], [-5.42, 0.02, 20.23], [-5.09, 3.74, 20.23], [-2.92, 1.63, 20.23], [-8.71, -2.09, 20.23], [-2.94, 3.43, 20.89], [-4.38, 5.73, 21.2], [-1.41, 1.03, 21.28], [-4.12, 1.08, 21.83], [-7.77, -1.81, 21.92], [-6.26, -4.03, 22.21], [-2.41, 3.74, 22.8], [-2.68, 0.03, 22.64], [-6.0, -2.1, 22.83], [-6.27, -5.85, 22.77], [-5.97, -0.29, 23.42], [-1.82, 2.05, 23.88], [-3.91, 4.72, 23.91], [-7.16, -2.62, 24.48], [-4.74, 1.99, 24.52], [-8.74, -0.4, 24.34], [-5.47, 0.13, 25.15], [-5.23, 3.83, 25.18], [-3.04, 1.67, 25.3], [-8.74, -2.04, 25.37], [-2.73, 3.46, 26.07], [-4.55, 5.11, 26.57], [-6.64, -5.18, 26.7], [-9.45, 1.0, 6.52], [-2.43, -2.13, 6.63], [-5.33, 3.39, 6.75], [-3.49, -3.76, 7.23], [-8.28, -0.28, 7.21], [-5.66, 5.17, 7.54], [-5.41, 1.57, 7.43], [-0.67, -0.31, 7.58], [-7.4, 2.04, 8.29], [-4.45, -2.61, 8.46], [-6.44, 4.71, 9.17], [-5.36, -5.56, 9.12], [-3.21, -0.3, 9.33], [-10.73, 0.11, 10.15], [-5.68, -3.8, 10.08], [-8.25, 1.63, 9.91], [-3.35, -2.09, 9.99], [-3.61, -4.04, 10.63], [-5.05, -1.69, 10.93], [-6.81, 1.02, 10.97], [-9.58, 1.06, 11.55], [-2.33, -1.76, 11.65], [-5.67, 3.43, 11.91], [-7.82, 3.74, 12.57], [-8.15, 0.02, 12.57], [-5.32, 5.35, 12.57], [-5.65, 1.63, 12.57], [-0.55, -0.29, 13.22], [-7.46, 1.98, 13.47], [-4.45, -2.69, 13.56], [-6.52, 4.75, 14.13], [-5.4, -5.46, 14.21], [-3.27, -0.29, 14.47], [-10.87, 0.02, 15.12], [-5.75, -3.7, 15.12], [-8.38, 1.63, 15.12], [-3.25, -2.09, 15.12], [-3.6, -4.02, 15.78], [-5.07, -1.74, 16.03], [-6.85, 1.03, 16.12], [-9.58, 1.03, 16.68], [-2.34, -1.74, 16.77], [-5.67, 3.43, 17.03], [-7.82, 3.74, 17.68], [-8.15, 0.02, 17.68], [-5.32, 5.35, 17.68], [-5.65, 1.63, 17.68], [-0.55, -0.29, 18.33], [-7.46, 1.98, 18.59], [-4.45, -2.69, 18.67], [-6.52, 4.75, 19.24], [-5.4, -5.46, 19.33], [-3.27, -0.29, 19.58], [-10.87, 0.02, 20.23], [-5.75, -3.7, 20.23], [-8.38, 1.63, 20.23], [-3.25, -2.09, 20.23], [-3.6, -4.02, 20.89], [-5.03, -1.75, 21.23], [-6.84, 1.01, 21.25], [-9.56, 1.0, 21.78], [-2.34, -1.74, 21.9], [-5.67, 3.45, 22.18], [-3.13, -3.75, 22.93], [-8.12, -0.01, 22.62], [-5.35, 5.38, 22.79], [-5.72, 1.65, 22.75], [-0.57, -0.29, 23.48], [-7.4, 1.97, 23.8], [-4.54, -2.73, 24.04], [-6.61, 4.81, 24.39], [-5.28, -5.63, 24.41], [-3.26, -0.16, 24.45], [-0.21, 0.31, 25.29], [-5.85, -3.99, 25.18], [-8.39, 1.21, 25.38], [-3.28, -1.83, 25.29], [-3.81, -4.42, 26.41], [-4.99, -1.2, 26.44], [-6.64, 1.04, 26.29], [-6.76, 2.53, 36.68], [-3.24, -3.8, 34.54], [-6.77, 2.53, 32.28], [-3.22, -3.81, 30.06], [-6.83, 2.54, 27.76], [-9.82, -1.19, 36.68], [-0.18, -0.08, 34.54], [-9.82, -1.2, 32.28], [-0.17, -0.08, 30.08], [-9.67, -0.99, 27.88], [-4.76, -5.66, 36.68], [-6.03, -4.55, 34.54], [-4.77, -5.67, 32.28], [-6.03, -4.56, 30.07], [-4.97, -5.63, 27.82], [-4.5, -2.68, 36.68], [-5.77, -1.57, 34.54], [-4.5, -2.69, 32.28], [-5.79, -1.61, 30.04], [-4.44, -2.74, 27.78], [-1.71, -1.94, 36.68], [-2.97, -0.82, 34.54], [-1.71, -1.94, 32.28], [-3.01, -0.88, 30.02], [-6.32, 5.47, 27.69], [-1.44, 1.04, 36.68], [-2.71, 2.16, 34.54], [-1.45, 1.04, 32.28], [-2.73, 2.14, 30.02], [-1.55, 0.84, 27.89], [-7.29, -3.43, 36.68], [-8.56, -2.31, 34.54], [-7.3, -3.43, 32.28], [-8.55, -2.31, 30.02], [-7.36, -3.57, 27.77], [-7.03, -0.45, 36.68], [-8.29, 0.67, 34.54], [-7.03, -0.45, 32.28], [-8.21, 0.68, 30.02], [-6.91, -0.58, 27.68], [-4.24, 0.3, 36.68], [-5.5, 1.41, 34.54], [-4.24, 0.29, 32.28], [-5.5, 1.41, 30.0], [-4.14, 0.27, 27.81], [-3.97, 3.28, 36.68], [-5.24, 4.39, 34.54], [-3.97, 3.27, 32.28], [-5.27, 4.42, 30.04], [-4.01, 3.34, 27.8]], "relaxed_positions_A": [[-3.99, 1.0, 6.52], [-7.88, -2.13, 6.63], [-5.99, -4.05, 6.75], [-2.83, 3.69, 7.23], [-2.82, -0.28, 7.21], [-6.32, -2.28, 7.54], [-6.07, -5.87, 7.43], [-6.13, -0.31, 7.58], [-1.95, 2.04, 8.29], [-3.79, 4.83, 8.46], [-7.1, -2.74, 9.17], [-4.7, 1.89, 9.12], [-8.66, -0.3, 9.33], [-5.28, 0.11, 10.15], [-5.02, 3.65, 10.08], [-2.8, 1.63, 9.91], [-8.8, -2.09, 9.99], [-2.95, 3.41, 10.63], [-4.39, 5.75, 10.93], [-1.36, 1.02, 10.97], [-4.13, 1.06, 11.55], [-7.79, -1.76, 11.65], [-6.33, -4.02, 11.91], [-8.48, -3.7, 12.57], [-2.69, 0.02, 12.57], [-5.98, -2.09, 12.57], [-6.31, -5.82, 12.57], [-6.0, -0.29, 13.22], [-2.01, 1.98, 13.47], [-3.79, 4.75, 13.56], [-7.18, -2.69, 14.13], [-4.74, 1.98, 14.21], [-8.73, -0.29, 14.47], [-5.42, 0.02, 15.12], [-5.09, 3.74, 15.12], [-2.92, 1.63, 15.12], [-8.71, -2.09, 15.12], [-2.94, 3.43, 15.78], [-4.41, 5.71, 16.03], [-1.4, 1.03, 16.12], [-4.12, 1.03, 16.68], [-7.79, -1.74, 16.77], [-6.33, -4.02, 17.03], [-8.48, -3.7, 17.68], [-2.69, 0.02, 17.68], [-5.98, -2.09, 17.68], [-6.31, -5.82, 17.68], [-6.0, -0.29, 18.33], [-2.01, 1.98, 18.59], [-3.79, 4.75, 18.67], [-7.18, -2.69, 19.24], [-4.74, 1.98, 19.33], [-8.73, -0.29, 19.58], [-5.42, 0.02, 20.23], [-5.09, 3.74, 20.23], [-2.92, 1.63, 20.23], [-8.71, -2.09, 20.23], [-2.94, 3.43, 20.89], [-4.39, 5.72, 21.17], [-1.4, 1.04, 21.25], [-4.13, 1.08, 21.79], [-7.76, -1.8, 21.88], [-6.25, -4.03, 22.19], [-2.38, 3.75, 22.84], [-2.67, 0.04, 22.61], [-5.97, -2.12, 22.85], [-6.26, -5.84, 22.79], [-5.98, -0.29, 23.39], [-1.8, 2.05, 23.86], [-3.89, 4.7, 23.87], [-7.17, -2.64, 24.43], [-4.71, 1.99, 24.48], [-8.75, -0.42, 24.33], [-5.44, 0.12, 25.11], [-5.24, 3.82, 25.17], [-3.01, 1.63, 25.31], [-8.74, -2.04, 25.39], [-2.76, 3.46, 26.05], [-4.49, 5.2, 26.49], [-6.7, -5.23, 26.61], [-9.45, 1.0, 6.52], [-2.43, -2.13, 6.63], [-5.33, 3.39, 6.75], [-3.49, -3.76, 7.23], [-8.28, -0.28, 7.21], [-5.66, 5.17, 7.54], [-5.41, 1.57, 7.43], [-0.67, -0.31, 7.58], [-7.4, 2.04, 8.29], [-4.45, -2.61, 8.46], [-6.44, 4.71, 9.17], [-5.36, -5.56, 9.12], [-3.21, -0.3, 9.33], [-10.73, 0.11, 10.15], [-5.68, -3.8, 10.08], [-8.25, 1.63, 9.91], [-3.35, -2.09, 9.99], [-3.61, -4.04, 10.63], [-5.05, -1.69, 10.93], [-6.81, 1.02, 10.97], [-9.58, 1.06, 11.55], [-2.33, -1.76, 11.65], [-5.67, 3.43, 11.91], [-7.82, 3.74, 12.57], [-8.15, 0.02, 12.57], [-5.32, 5.35, 12.57], [-5.65, 1.63, 12.57], [-0.55, -0.29, 13.22], [-7.46, 1.98, 13.47], [-4.45, -2.69, 13.56], [-6.52, 4.75, 14.13], [-5.4, -5.46, 14.21], [-3.27, -0.29, 14.47], [-10.87, 0.02, 15.12], [-5.75, -3.7, 15.12], [-8.38, 1.63, 15.12], [-3.25, -2.09, 15.12], [-3.6, -4.02, 15.78], [-5.07, -1.74, 16.03], [-6.85, 1.03, 16.12], [-9.58, 1.03, 16.68], [-2.34, -1.74, 16.77], [-5.67, 3.43, 17.03], [-7.82, 3.74, 17.68], [-8.15, 0.02, 17.68], [-5.32, 5.35, 17.68], [-5.65, 1.63, 17.68], [-0.55, -0.29, 18.33], [-7.46, 1.98, 18.59], [-4.45, -2.69, 18.67], [-6.52, 4.75, 19.24], [-5.4, -5.46, 19.33], [-3.27, -0.29, 19.58], [-10.87, 0.02, 20.23], [-5.75, -3.7, 20.23], [-8.38, 1.63, 20.23], [-3.25, -2.09, 20.23], [-3.6, -4.02, 20.89], [-5.03, -1.76, 21.2], [-6.84, 1.03, 21.23], [-9.56, 0.99, 21.75], [-2.33, -1.73, 21.86], [-5.68, 3.45, 22.15], [-3.1, -3.74, 23.0], [-8.11, -0.01, 22.63], [-5.33, 5.37, 22.79], [-5.73, 1.66, 22.78], [-0.57, -0.29, 23.45], [-7.37, 1.96, 23.8], [-4.51, -2.71, 24.01], [-6.61, 4.82, 24.35], [-5.25, -5.64, 24.39], [-3.3, -0.13, 24.38], [-0.18, 0.27, 25.3], [-5.79, -3.99, 25.17], [-8.37, 1.14, 25.44], [-3.24, -1.76, 25.31], [-3.83, -4.46, 26.4], [-4.95, -1.25, 26.36], [-6.61, 1.01, 26.29], [-6.79, 2.53, 36.64], [-3.26, -3.8, 34.5], [-6.8, 2.52, 32.24], [-3.24, -3.83, 30.07], [-6.81, 2.52, 27.78], [-9.85, -1.19, 36.64], [-0.21, -0.08, 34.5], [-9.85, -1.2, 32.24], [-0.2, -0.08, 30.11], [-9.66, -0.98, 27.9], [-4.79, -5.66, 36.64], [-6.06, -4.55, 34.5], [-4.8, -5.67, 32.24], [-6.05, -4.55, 30.07], [-5.0, -5.63, 27.82], [-4.53, -2.68, 36.64], [-5.79, -1.57, 34.5], [-4.53, -2.69, 32.24], [-5.79, -1.62, 30.02], [-4.41, -2.79, 27.8], [-1.73, -1.94, 36.64], [-3.0, -0.82, 34.5], [-1.74, -1.94, 32.24], [-3.02, -0.88, 30.01], [-6.29, 5.45, 27.71], [-1.47, 1.04, 36.64], [-2.74, 2.15, 34.5], [-1.47, 1.03, 32.24], [-2.75, 2.15, 30.03], [-1.59, 0.81, 27.89], [-7.32, -3.43, 36.64], [-8.59, -2.31, 34.5], [-7.32, -3.43, 32.24], [-8.56, -2.32, 30.04], [-7.38, -3.61, 27.72], [-7.06, -0.45, 36.64], [-8.32, 0.66, 34.5], [-7.06, -0.45, 32.24], [-8.25, 0.66, 30.03], [-6.91, -0.65, 27.67], [-4.26, 0.3, 36.64], [-5.53, 1.41, 34.5], [-4.27, 0.29, 32.24], [-5.5, 1.41, 30.0], [-4.19, 0.28, 27.78], [-4.0, 3.27, 36.64], [-5.26, 4.39, 34.5], [-4.0, 3.27, 32.24], [-5.27, 4.39, 30.06], [-4.04, 3.35, 27.78]], "largest_force_eV_per_A": 0.023}, "notes_on_the_results": {"warnings": ["The joined cell has rearranged, moving an atom of O in LiTaO₃ by 1.5 Å, and another search could end elsewhere.", "The crystals have begun to react or mix, and the values include that. These atoms have lost at least half of their shortest bonds to their own crystal, and are bonded to the other: 1 O of LiTaO₃ (from Ta to Nb)."]}, "run_times": ["structure search with the learned potential PET-MAD and D3 (210 atoms): 590 s on 16 vCPUs (AMD EPYC).", "r²SCAN+rVV10 potentials and edges of a bulk crystal in our DFT code (10 atoms): 17 s on 16 vCPUs (Intel Xeon).", "HSE06 band edges of a bulk crystal in our DFT code (10 atoms): 10 s on 16 vCPUs (AMD EPYC).", "r²SCAN+rVV10 relaxation of a slab in our DFT code, 5 runs (50 to 210 atoms): 69 to 1,230 s each on 16 vCPUs (AMD EPYC, Intel Xeon).", "r²SCAN+rVV10 single point of a slab in our DFT code, 2 runs (210 atoms): 331 to 398 s each on 60 vCPUs (Intel Xeon).", "r²SCAN+rVV10 single point of a slab in our DFT code, 3 runs (50 to 160 atoms): 58 to 139 s each on 16 vCPUs (AMD EPYC, Intel Xeon)."]}